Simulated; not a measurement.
{"property": "segregation of a dopant, solute or vacancy to a planar fault", "host": "GaN", "host_structure": "wurtzite", "fault": "extrinsic stacking fault on (0 0 0 1)", "guest": "Sn on a site of Ga, at a charge of +1", "series": ["Guests on sites of Ga at the extrinsic stacking fault on (0 0 0 1) in wurtzite GaN"], "definition": "A segregation energy is that of the cell with the guest at a site, less that with it at the reference, 13.9 Å from the fault's middle. A negative one means that the fault binds the guest. The cell has a uniform background of opposite charge, and no free carriers. The record is for this charge alone, which needn't be the stable one. The fault is polar: in r²SCAN an electron's potential energy steps by −0.287 eV across it, as the height rises towards the cation face. So a positive guest lies 0.287 eV higher anywhere above the fault, until free carriers screen the step. Its energies are shifted to count from the crystal on the other side, with the repeated cell's own field taken out. Every method takes r²SCAN's step, so they agree more than they otherwise would.", "method": "r²SCAN, with plane waves and PAW, in a fixed periodic cell of 264 sites, in which the faults lie 29 Å apart and the guest 11.0 Å from its images. The learned potential PET-MAD, which knows no charge, relaxed 24 starts, with the guest or its neighbours pushed off each site. r²SCAN relaxed every atom, from each ideal site, shaken and without symmetry. The plane waves faded out smoothly about a cutoff of 510 eV, with Gaussian smearing of 0.01 eV, and energies are taken to zero width. The k-mesh was 2×2×1, shifted off Γ. The DFT code's search for lower electronic states ran on each final structure, and included magnetic ones. HSE06 and PBEsol repeated the main sites as single points on r²SCAN's structures, at 480 and 480 eV. The structures were scaled by 1.000 for PBEsol, which brings the pure host to that functional's own volume. There is no spin–orbit coupling, and no vibration or temperature. Neighbours are listed out to 2.37 Å, or to 1.22 times the nearest one's distance if that is more.", "known_errors": "No segregation energy has been checked against a measurement. Wider or longer cells moved ten guests' energies by 0.003 eV (3%) on average, and at most by 0.019. A search with about three times the starts, and harder shakes, changed one of 32 cases drawn at random by over 0.01 eV: an interstitial H, by 0.08. None of those guests had a lone pair.", "segregation_energy_on_the_site_nearest_the_fault's_middle_eV": {"r2SCAN": 0.113, "HSE06": 0.104, "PBEsol": 0.117}, "agreement": "The methods agree on the sign. They span 0.013, or 12% of their mean size.", "lowest_site_near_the_fault": {"height_ang": -3.57, "segregation_energy_eV": {"r2SCAN": 0.017, "HSE06": 0.005, "PBEsol": 0.024}}, "sites": [{"height_ang": -0.98, "segregation_energy_eV": {"r2SCAN": 0.113, "HSE06": 0.104, "PBEsol": 0.117}, "r2SCAN": {"without_the_guest": {"stacking": "cubic", "neighbours_ang": "3 N at 1.947, 1 N at 1.953", "bader_charge_e": 1.66}, "neighbours_ang": "3 N at 2.045, 1 N at 2.051", "move_off_the_site_ang": 0.01, "bader_charge_e": 2.03, "gap_on_a_mesh_that_misses_the_band_edges_eV": 2.58}}, {"height_ang": 1.62, "segregation_energy_eV": {"r2SCAN": 0.21, "HSE06": 0.209, "PBEsol": 0.209}, "r2SCAN": {"without_the_guest": {"stacking": "cubic", "neighbours_ang": "3 N at 1.947, 1 N at 1.953", "bader_charge_e": 1.66}, "neighbours_ang": "3 N at 2.045, 1 N at 2.050", "move_off_the_site_ang": 0.01, "bader_charge_e": 2.03, "gap_on_a_mesh_that_misses_the_band_edges_eV": 2.52}}, {"height_ang": -3.57, "segregation_energy_eV": {"r2SCAN": 0.017, "HSE06": 0.005, "PBEsol": 0.024}, "r2SCAN": {"without_the_guest": {"stacking": "cubic", "neighbours_ang": "3 N at 1.946, 1 N at 1.954", "bader_charge_e": 1.66}, "neighbours_ang": "3 N at 2.043, 1 N at 2.054", "move_off_the_site_ang": 0.01, "bader_charge_e": 2.05, "gap_on_a_mesh_that_misses_the_band_edges_eV": 2.67}}, {"height_ang": 4.21, "segregation_energy_eV": {"r2SCAN": 0.291}, "r2SCAN": {"without_the_guest": {"stacking": "hexagonal", "neighbours_ang": "4 N at 1.949", "bader_charge_e": 1.66}, "neighbours_ang": "4 N at 2.046", "move_off_the_site_ang": 0.01, "bader_charge_e": 2.03, "gap_on_a_mesh_that_misses_the_band_edges_eV": 2.52}}, {"height_ang": 11.99, "segregation_energy_eV": {"r2SCAN": 0.287}, "r2SCAN": {"without_the_guest": {"stacking": "hexagonal", "neighbours_ang": "4 N at 1.948", "bader_charge_e": 1.67}, "neighbours_ang": "3 N at 2.043, 1 N at 2.051", "move_off_the_site_ang": 0.02, "bader_charge_e": 2.05, "gap_on_a_mesh_that_misses_the_band_edges_eV": 2.64}}, {"height_ang": -13.94, "role": "the reference", "stands_at_eV": 0.0, "r2SCAN": {"without_the_guest": {"stacking": "hexagonal", "neighbours_ang": "4 N at 1.948", "bader_charge_e": 1.67}, "neighbours_ang": "3 N at 2.043, 1 N at 2.051", "move_off_the_site_ang": 0.02, "bader_charge_e": 2.05, "gap_on_a_mesh_that_misses_the_band_edges_eV": 2.7}}], "clean_fault_r2SCAN": {"energy_mJ_per_m2": 78.7, "expansion_along_the_normal_ang": 0.013, "volume_for_each_site_ang3": 11.38}, "perfect_crystal_r2SCAN": {"space_group": "P6_3mc (186)", "unstrained_cell_to_which_the_indices_refer": {"a_ang": 3.184, "b_ang": 3.184, "c_ang": 5.184, "alpha": 90.0, "beta": 90.0, "gamma": 120.0}, "bulk_modulus_at_fixed_shape_and_sites_GPa": 197, "unstrained_gap_eV": 2.37}, "structures_r2SCAN": {"about": "The atoms are those nearest the guest, in Å from it, with z along the fault's normal.", "cell_ang": [[9.551, -5.514, 0.0], [0.0, 11.029, 0.0], [0.0, 0.0, 28.526]], "at_a_height_of_-0.98_ang": ["Sn 0.000 0.000 0.000", "N -1.672 -0.965 -0.676", "N 0.000 1.930 -0.676", "N 1.672 -0.965 -0.676", "N 0.000 0.000 2.051", "Ga 1.625 2.799 0.009", "Ga 3.237 0.008 0.009", "Ga -1.612 -2.807 0.009", "Ga 1.612 -2.807 0.009", "Ga -3.237 0.008 0.009", "Ga -1.625 2.799 0.009", "Ga -1.613 -0.931 -2.657", "Ga 0.000 1.863 -2.657", "Ga 1.613 -0.931 -2.657", "Ga 1.627 0.939 2.646", "Ga 0.000 -1.879 2.646", "Ga -1.627 0.939 2.646"], "at_the_reference": ["Sn 0.000 0.000 0.000", "N -1.673 -0.966 -0.666", "N 1.673 -0.966 -0.666", "N 0.000 1.932 -0.666", "N 0.000 0.000 2.051", "N 0.000 0.000 -3.200", "Ga -1.617 -0.934 -2.641", "Ga 1.617 -0.934 -2.641", "Ga 0.000 1.867 -2.641", "Ga 1.622 2.800 0.018", "Ga 3.236 0.005 0.018", "Ga -1.614 -2.805 0.018", "Ga 1.614 -2.805 0.018", "Ga -3.236 0.005 0.018", "Ga -1.623 2.800 0.018", "Ga -1.626 -0.939 2.650", "Ga 1.626 -0.939 2.650", "Ga 0.000 1.877 2.650"]}, "run_times": ["r²SCAN relaxation of the perfect crystal, in the DFT code (4 atoms): 12 s on 8 vCPUs (AMD EPYC).", "r²SCAN relaxation of a fault, with single points of it and of the perfect crystal, in the DFT code, 2 runs (22 to 42 atoms): 70 to 102 s each on 16 vCPUs (AMD EPYC).", "a search of a guest's sites and forms on the learned potential PET-MAD (264 atoms): 125 s on 16 vCPUs (AMD EPYC).", "r²SCAN runs of the wide cell without a guest, in the DFT code, 2 runs (264 atoms): 91 to 280 s each on 16 vCPUs (AMD EPYC, Intel Xeon).", "r²SCAN relaxation and single point of a guest at one site, in the DFT code, 6 runs (264 atoms): 511 to 1,902 s each on 16 vCPUs (Intel Xeon, Intel Xeon 6975P-C).", "HSE06 single points on r²SCAN's structures, in the DFT code (264 atoms): 119 s on one H100.", "PBEsol search for the perfect crystal's volume, in the DFT code (4 atoms): 4 s on 8 vCPUs (AMD EPYC).", "PBEsol single points on r²SCAN's structures, in the DFT code, 4 runs (264 atoms): 218 to 855 s each on 16 vCPUs (AMD EPYC, Intel Xeon)."]}